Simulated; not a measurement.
{"material": "I-43d Bi₄Ge₃O₁₂(110) on Pnma YAlO₃(100)", "family": "junctions of semiconductors and insulators", "design": {"substrate": "YAlO3", "film": "Bi4Ge3O12", "fit": 1}, "method": "One abrupt interface between two stoichiometric slabs in vacuum, at 0 K, with the film strained to the substrate. Indices are on the axes of each space group's standard setting. Each crystal was relaxed beforehand in r²SCAN+rVV10 in VASP. The learned potential PET-MAD ranked its faces and endings, and with D3 chose the arrangement, and but for magnetic metals and some other magnets set the film's thinning and inner displacements and each slab's far face, which DFT holds as they are. r²SCAN+rVV10 in our DFT code (PAW, 480 eV, dipole correction) relaxed up to 6 Å on each side of the interface, and the same atoms of each slab alone, for up to three pairs of endings. The values are those of the pair with the highest work of separation less the cost of its two cuts, which is the potential's less what the bare slabs gain in DFT. Band edges are those of the unstrained bulk crystals in HSE06, plus any spin–orbit shift, lined up by the atoms' potentials in each slab's middle, and followed to the interface along any field there. The spin–orbit shifts of Bi₄Ge₃O₁₂ are HSE06's own, on that build. They're how far the whole zone's edges move, against the mean potential, when the coupling is turned on. The spin–orbit shifts of YAlO₃ are from r²SCAN in VASP.", "check_against_measurements": {"summary": "The valence offsets were compared with published measurements on 103 pairs, whatever face was measured, and the conduction offsets on 40, many of them derived from measured gaps. They were 0.91 and 0.93 eV off (root mean square). Half of the valence offsets were within 0.38 eV, but 19 missed by over 1 eV, and the worst by 3.9 eV. Sorted afterwards, those with a face that is said to be made neutral by a partly filled plane, or with a warning of a field, did no better than predicting no change, and those with a gap of over 6 eV were about 1.2 eV off. The work and the dipole are unchecked. About a fifth of the library was added after this comparison: most of its magnets, ordered alloys and semimetals, every crystal of over 24 atoms, and those with Pr, Nd or a noble gas.", "properties": {"valence offset": {"bar": "missed, with a mean error in a change of 0.92 eV, against a bar of 0.35 and 1.76 for predicting no change", "least_change_taken_as_resolved": "0.95 eV"}, "conduction offset": {"bar": "missed, with a mean error in a change of 0.70 eV, against a bar of 0.35 and 1.42 for predicting no change", "least_change_taken_as_resolved": "0.95 eV"}}}, "warnings": ["Only those faces of Bi₄Ge₃O₁₂ that have small cells were tried, so it may have one of lower energy.", "Nothing tests how far the two crystals would react in time, or whether this interface could be grown. Other faces, endings or oxygen contents can give very different values."], "caution": "Some of these results are doubtful; see the notes after them.", "substrate": {"formula": "YAlO3", "space_group": "Pnma", "lattice_lengths_A": [5.308, 7.359, 5.168], "face": "(100)", "cells_in_the_ending": 1, "outer_planes_before_relaxing": "O₂, YAl₂O at 1.0 Å, YO at 1.3 Å, O₂ at 2.2 Å", "on_the_relaxed_bare_face": "each element's outermost atom lies at a depth of 0.0 Å for O, 0.6 Å for Y and 1.0 Å for Al", "hse06_gap_eV": 7.35, "r2scan_rvv10_gap_without_spin_orbit_coupling_eV": 6.24, "spin_orbit_coupling_included": true, "bare_ionisation_energy_eV": 7.95, "bare_electron_affinity_eV": 0.59}, "film": {"formula": "Bi4Ge3O12", "space_group": "I-43d", "lattice_lengths_A": [10.468, 10.468, 10.468], "face": "(110)", "cells_in_the_ending": 1, "outer_planes_before_relaxing": "O, Bi at 0.6 Å, O at 1.0 Å, GeO₂ at 1.7 Å (the cut goes through a plane of GeO₂, and leaves it partly filled, with O)", "on_the_relaxed_bare_face": "each element's outermost atom lies at a depth of 0.0 Å for O, 0.5 Å for Bi and 1.1 Å for Ge", "note": "The lattice lengths are the unstrained crystal's, and the bare levels the strained film's.", "hse06_gap_eV": 4.44, "r2scan_rvv10_gap_without_spin_orbit_coupling_eV": 4.15, "spin_orbit_coupling_included": true, "bare_ionisation_energy_eV": 7.38, "bare_electron_affinity_eV": 2.94}, "fit": "1 cell of Bi₄Ge₃O₁₂(110) on 2 of YAlO₃(100), with [1-11] along [01-1], in 76.1 Å² and 235 atoms; the film is strained by −0.6% and −1.3% in the plane and +0.7% along its normal", "values": {"valence_offset_eV": 0.02, "conduction_offset_eV": -2.9, "work_of_separation_J_per_m2": 1.47, "shortest_distance_across_A": 1.86, "interface_dipole_eV": -0.55, "alignment": "between types I and II, as the two valence edges are nearly level"}, "standard_errors": {}, "definitions": {"valence_offset_eV": "The film's valence edge less the substrate's.", "conduction_offset_eV": "The film's conduction edge less the substrate's.", "work_of_separation_J_per_m2": "The energy to part the interface into two relaxed slabs, with the film still strained.", "shortest_distance_across_A": "The shortest distance between an atom of the substrate and one of the film.", "interface_dipole_eV": "How far joining raises the film's levels against the substrate's, from where a common vacuum level puts them."}, "search": ["the learned potential PET-MAD, with D3's dispersion, relaxed 32 placings of 2 pairs of endings, and has a work of separation of 1.51 J/m² for this one", "YAlO₃ ends, before relaxing and in one cell of its face, in O₂, YAl₂O at 1.0 Å, YO at 1.3 Å, O₂ at 2.2 Å", "Bi₄Ge₃O₁₂ ends, before relaxing and in one cell of its face, in O, Bi at 0.6 Å, O at 1.0 Å, GeO₂ at 1.7 Å (the cut goes through a plane of GeO₂, and leaves it partly filled, with O)"], "other_endings": null, "bonding": "shortest distance across 1.86 Å (O–Al, the film's atom first); contacts within 1.17 times their covalent radii and 0.7 Å of both atoms' shortest: O–Al 2.6 per nm² at 1.86–1.90 Å, Bi–O 5.3 per nm² at 2.15–2.42 Å, O–Y 5.3 per nm² at 2.34–2.59 Å", "structure": {"cell_A": [[5.168, 7.359, 0.0], [-5.168, 7.359, 0.0], [0.0, 0.0, 51.2]], "symbols": "O O Y O Al Al O Y O O O O Y O Al Al O Y O O O O Y O Al Al O Y O O O O Y O Al Al O Y O O O O Y O Al Al O Y O O O O Y O Al Al O Y O O O O Y O Al Al O Y O O O O Y O Al Al O Y O O O O Y O Al Al O Y O O O O Y O Al Al O Y O O O O Y O Al Al O Y O O O O Y O Al Al O Y O O O O Y O Al Al O Y O O O O Y O Al Al O Y O O O Bi O Ge O O Bi O O Ge O O Bi O O Ge O O Bi Bi O O Ge O O Bi O O Ge O O Bi O O Ge O O Bi Bi O O Ge O O Bi O O Ge O O Bi O O Ge O O Bi Bi O O Ge O O Bi O O Ge O O Bi O O Ge O O Bi Bi O O Ge O O Bi O O Ge O O Bi O O Ge O Bi O", "substrate_atoms": 140, "positions_from_the_learned_potential_A": [[-1.65, 10.92, 6.85], [-1.65, 7.48, 6.85], [2.73, 5.52, 7.5], [0.43, 1.84, 7.57], [5.05, 7.45, 7.85], [-0.12, 3.59, 7.85], [-0.22, 12.88, 7.77], [-2.55, 9.2, 7.93], [1.5, 3.98, 8.81], [1.5, 7.06, 8.81], [-1.04, 10.73, 9.4], [-1.04, 7.66, 9.41], [0.12, 5.52, 10.12], [-3.02, 9.2, 10.3], [-2.59, 7.38, 10.41], [-2.59, 11.02, 10.41], [3.01, 5.52, 10.49], [-0.05, 9.2, 10.73], [1.08, 4.01, 11.53], [1.08, 7.03, 11.53], [-1.52, 10.72, 11.99], [-1.52, 7.68, 11.99], [2.52, 5.52, 12.81], [0.43, 1.84, 12.98], [0.0, 0.0, 13.09], [0.0, 3.68, 13.09], [-0.43, 12.88, 13.2], [-2.52, 9.2, 13.36], [1.52, 4.0, 14.18], [1.52, 7.04, 14.18], [-1.07, 10.72, 14.64], [-1.07, 7.68, 14.64], [0.06, 5.52, 15.46], [-3.01, 9.2, 15.63], [-2.58, 7.36, 15.74], [2.58, 3.68, 15.74], [3.01, 5.52, 15.85], [-0.06, 9.2, 16.02], [1.07, 4.0, 16.84], [1.07, 7.04, 16.84], [-1.52, 10.72, 17.3], [-1.52, 7.68, 17.3], [2.52, 5.52, 18.12], [0.43, 1.84, 18.28], [0.0, 0.0, 18.39], [0.0, 3.68, 18.39], [-0.43, 12.88, 18.51], [-2.52, 9.2, 18.67], [1.53, 4.0, 19.48], [1.54, 7.04, 19.47], [-1.07, 10.71, 19.96], [-1.07, 7.67, 19.94], [0.07, 5.51, 20.82], [-3.03, 9.17, 20.91], [-2.59, 7.35, 21.06], [-2.59, 11.01, 21.08], [3.0, 5.52, 21.2], [-0.06, 9.14, 21.33], [1.03, 3.91, 22.12], [1.06, 7.11, 22.07], [-1.55, 10.67, 22.66], [-1.54, 7.68, 22.66], [2.41, 5.59, 23.47], [0.32, 1.79, 23.72], [-5.08, 7.24, 23.62], [0.02, 3.72, 23.75], [-0.59, 12.84, 23.96], [-2.58, 9.04, 24.11], [1.62, 3.88, 24.72], [1.77, 7.28, 24.66], [-1.65, 3.56, 6.85], [3.52, 7.48, 6.85], [-2.44, 5.52, 7.5], [0.43, 9.2, 7.57], [-0.12, 7.45, 7.85], [-0.12, 10.95, 7.85], [-0.22, 5.52, 7.77], [2.62, 9.2, 7.93], [1.5, 11.33, 8.81], [-3.67, 7.06, 8.81], [-1.04, 3.37, 9.4], [4.13, 7.66, 9.41], [0.12, 12.88, 10.12], [2.15, 9.2, 10.3], [2.58, 7.38, 10.41], [2.58, 11.02, 10.41], [-2.16, 5.52, 10.49], [-0.05, 1.84, 10.73], [1.08, 11.36, 11.53], [-4.09, 7.03, 11.53], [-1.52, 3.36, 11.99], [3.65, 7.68, 11.99], [-2.64, 5.52, 12.81], [0.43, 9.2, 12.98], [0.0, 7.36, 13.09], [-0.0, 11.04, 13.09], [-0.43, 5.52, 13.2], [2.64, 9.2, 13.36], [1.52, 11.36, 14.18], [-3.65, 7.04, 14.18], [-1.07, 3.36, 14.64], [4.1, 7.68, 14.64], [0.06, 12.88, 15.46], [2.15, 9.2, 15.63], [2.58, 7.36, 15.74], [2.58, 11.04, 15.74], [-2.15, 5.52, 15.85], [-0.06, 1.84, 16.02], [1.07, 11.36, 16.84], [-4.1, 7.04, 16.84], [-1.52, 3.36, 17.3], [3.65, 7.68, 17.3], [-2.64, 5.52, 18.12], [0.43, 9.2, 18.28], [0.0, 7.36, 18.39], [-0.0, 11.04, 18.39], [-0.43, 5.52, 18.51], [2.64, 9.2, 18.67], [1.54, 11.37, 19.45], [-3.64, 7.02, 19.47], [-1.06, 3.36, 19.95], [4.11, 7.68, 19.97], [0.04, 12.9, 20.71], [2.17, 9.21, 20.9], [2.59, 7.38, 21.07], [-2.58, 3.69, 21.05], [-2.13, 5.52, 21.18], [-0.1, 1.86, 21.41], [1.02, 11.4, 22.0], [-4.13, 7.02, 22.09], [-1.57, 3.36, 22.65], [3.66, 7.7, 22.69], [-2.45, 5.55, 23.51], [0.4, 9.28, 23.56], [0.14, 7.37, 23.79], [0.03, 11.13, 23.44], [-0.25, 5.56, 23.65], [2.57, 9.27, 24.2], [1.41, 11.34, 24.61], [-3.66, 7.05, 24.74], [4.07, 6.88, 44.35], [-0.2, 6.79, 43.83], [-0.19, 8.98, 43.85], [2.94, 6.24, 43.24], [1.94, 4.8, 43.49], [1.56, 7.22, 42.66], [-4.38, 7.01, 42.91], [-1.75, 7.48, 42.45], [-0.75, 4.91, 42.54], [-0.97, 9.09, 42.3], [4.16, 6.18, 41.9], [-1.86, 10.51, 41.9], [1.25, 3.79, 41.75], [2.66, 10.15, 41.8], [-3.66, 5.32, 41.74], [-2.13, 4.45, 41.53], [-4.32, 8.38, 41.23], [-0.05, 8.97, 40.8], [2.06, 8.53, 40.57], [-0.47, 11.99, 40.42], [2.42, 4.93, 40.16], [-1.59, 4.8, 39.88], [0.28, 0.76, 39.57], [-1.04, 1.86, 39.32], [-0.31, 13.85, 39.25], [-1.43, 7.22, 39.28], [0.68, 6.82, 39.11], [1.59, 9.97, 38.89], [1.58, 5.39, 38.67], [-3.59, 8.3, 38.41], [0.71, 3.92, 38.26], [-1.45, 3.55, 38.04], [-0.53, 11.52, 38.0], [-0.99, 8.79, 37.81], [0.28, 9.99, 37.72], [-1.56, 6.03, 37.44], [2.45, 5.84, 37.22], [-0.57, 13.37, 36.81], [-3.15, 9.69, 36.78], [-0.13, 2.16, 36.38], [1.02, 9.71, 36.16], [-2.31, 6.31, 35.87], [-3.57, 5.11, 35.78], [-3.11, 7.84, 35.59], [1.13, 7.23, 35.55], [3.29, 7.6, 35.33], [-1.01, 11.99, 35.18], [-1.01, 1.71, 34.92], [-1.02, 6.22, 34.68], [-1.92, 3.15, 34.51], [1.13, 10.92, 34.32], [-2.96, 10.24, 34.29], [1.54, 5.6, 34.14], [2.88, 4.48, 33.99], [1.02, 8.45, 33.71], [-0.13, 1.36, 33.45], [-3.16, 8.45, 33.06], [-0.57, 4.77, 33.08], [-2.71, 5.03, 32.69], [-1.56, 12.13, 32.42], [0.29, 8.15, 32.14], [-1.04, 9.28, 32.0], [-0.38, 6.56, 31.85], [3.71, 7.24, 31.82], [-4.51, 6.82, 31.63], [1.56, 2.55, 31.46], [-3.5, 5.47, 31.16], [1.51, 8.19, 30.91], [0.75, 11.47, 30.55], [-1.42, 10.96, 30.64], [-0.31, 4.12, 30.28], [4.11, 8.79, 30.3], [0.35, 2.5, 30.18], [3.33, 5.89, 30.12], [-2.46, 6.21, 29.85], [-0.1, 6.18, 29.46], [2.17, 9.47, 29.01], [0.9, 9.74, 26.86], [-3.75, 9.34, 28.88], [3.4, 6.37, 28.42], [3.04, 4.87, 27.57], [2.14, 7.52, 28.16], [-3.23, 7.35, 28.04], [-0.94, 8.03, 28.21], [-0.15, 5.17, 27.42], [-0.51, 8.69, 26.64], [-0.13, 13.98, 27.9], [-1.74, 9.89, 26.13], [1.57, 3.58, 26.85], [-1.33, 2.62, 27.75], [-2.93, 4.99, 27.21], [-1.45, 4.11, 26.87], [-0.89, 7.64, 25.3], [0.31, 11.93, 26.34], [-1.19, 3.59, 25.22]], "relaxed_positions_A": [[-1.65, 10.92, 6.85], [-1.65, 7.48, 6.85], [2.73, 5.52, 7.5], [0.43, 1.84, 7.57], [5.05, 7.45, 7.85], [-0.12, 3.59, 7.85], [-0.22, 12.88, 7.77], [-2.55, 9.2, 7.93], [1.5, 3.98, 8.81], [1.5, 7.06, 8.81], [-1.04, 10.73, 9.4], [-1.04, 7.66, 9.41], [0.12, 5.52, 10.12], [-3.02, 9.2, 10.3], [-2.59, 7.38, 10.41], [-2.59, 11.02, 10.41], [3.01, 5.52, 10.49], [-0.05, 9.2, 10.73], [1.08, 4.01, 11.53], [1.08, 7.03, 11.53], [-1.52, 10.72, 11.99], [-1.52, 7.68, 11.99], [2.52, 5.52, 12.81], [0.43, 1.84, 12.98], [0.0, 0.0, 13.09], [0.0, 3.68, 13.09], [-0.43, 12.88, 13.2], [-2.52, 9.2, 13.36], [1.52, 4.0, 14.18], [1.52, 7.04, 14.18], [-1.07, 10.72, 14.64], [-1.07, 7.68, 14.64], [0.06, 5.52, 15.46], [-3.01, 9.2, 15.63], [-2.58, 7.36, 15.74], [2.58, 3.68, 15.74], [3.01, 5.52, 15.85], [-0.06, 9.2, 16.02], [1.07, 4.0, 16.84], [1.07, 7.04, 16.84], [-1.52, 10.72, 17.3], [-1.52, 7.68, 17.3], [2.52, 5.52, 18.12], [0.43, 1.84, 18.28], [0.0, 0.0, 18.39], [0.0, 3.68, 18.39], [-0.43, 12.88, 18.51], [-2.52, 9.2, 18.67], [1.53, 4.0, 19.5], [1.53, 7.04, 19.49], [-1.07, 10.71, 19.97], [-1.08, 7.67, 19.96], [0.09, 5.51, 20.78], [-3.05, 9.17, 20.94], [-2.59, 7.35, 21.06], [-2.6, 11.01, 21.08], [2.99, 5.52, 21.21], [-0.04, 9.14, 21.33], [1.03, 3.92, 22.14], [1.04, 7.12, 22.09], [-1.55, 10.67, 22.66], [-1.55, 7.67, 22.69], [2.36, 5.61, 23.45], [0.4, 1.77, 23.73], [-5.12, 7.26, 23.59], [0.02, 3.7, 23.8], [-0.63, 12.84, 23.94], [-2.51, 9.15, 24.09], [1.65, 3.88, 24.74], [1.72, 7.28, 24.68], [-1.65, 3.56, 6.85], [3.52, 7.48, 6.85], [-2.44, 5.52, 7.5], [0.43, 9.2, 7.57], [-0.12, 7.45, 7.85], [-0.12, 10.95, 7.85], [-0.22, 5.52, 7.77], [2.62, 9.2, 7.93], [1.5, 11.33, 8.81], [-3.67, 7.06, 8.81], [-1.04, 3.37, 9.4], [4.13, 7.66, 9.41], [0.12, 12.88, 10.12], [2.15, 9.2, 10.3], [2.58, 7.38, 10.41], [2.58, 11.02, 10.41], [-2.16, 5.52, 10.49], [-0.05, 1.84, 10.73], [1.08, 11.36, 11.53], [-4.09, 7.03, 11.53], [-1.52, 3.36, 11.99], [3.65, 7.68, 11.99], [-2.64, 5.52, 12.81], [0.43, 9.2, 12.98], [0.0, 7.36, 13.09], [0.0, 11.04, 13.09], [-0.43, 5.52, 13.2], [2.64, 9.2, 13.36], [1.52, 11.36, 14.18], [-3.65, 7.04, 14.18], [-1.07, 3.36, 14.64], [4.1, 7.68, 14.64], [0.06, 12.88, 15.46], [2.15, 9.2, 15.63], [2.58, 7.36, 15.74], [2.58, 11.04, 15.74], [-2.15, 5.52, 15.85], [-0.06, 1.84, 16.02], [1.07, 11.36, 16.84], [-4.1, 7.04, 16.84], [-1.52, 3.36, 17.3], [3.65, 7.68, 17.3], [-2.64, 5.52, 18.12], [0.43, 9.2, 18.28], [0.0, 7.36, 18.39], [0.0, 11.04, 18.39], [-0.43, 5.52, 18.51], [2.64, 9.2, 18.67], [1.53, 11.36, 19.46], [-3.65, 7.02, 19.49], [-1.06, 3.36, 19.98], [4.12, 7.68, 19.99], [0.03, 12.9, 20.7], [2.18, 9.21, 20.92], [2.59, 7.39, 21.08], [-2.59, 3.68, 21.05], [-2.12, 5.51, 21.19], [-0.11, 1.88, 21.42], [1.01, 11.38, 22.0], [-4.09, 6.97, 22.16], [-1.58, 3.36, 22.72], [3.66, 7.71, 22.71], [-2.43, 5.53, 23.44], [0.36, 9.29, 23.61], [0.1, 7.37, 23.8], [0.03, 11.12, 23.45], [-0.26, 5.54, 23.71], [2.48, 9.31, 24.38], [1.44, 11.4, 24.57], [-3.87, 6.91, 24.91], [4.24, 7.03, 44.35], [-0.03, 6.94, 43.83], [-0.01, 9.14, 43.84], [3.11, 6.39, 43.23], [2.12, 4.96, 43.48], [1.73, 7.38, 42.65], [-4.21, 7.17, 42.9], [-1.58, 7.63, 42.44], [-0.58, 5.06, 42.53], [-0.79, 9.24, 42.3], [4.33, 6.34, 41.89], [-1.69, 10.66, 41.89], [1.42, 3.94, 41.75], [2.83, 10.3, 41.79], [-3.49, 5.48, 41.74], [-1.95, 4.6, 41.52], [-4.14, 8.53, 41.22], [0.12, 9.13, 40.8], [2.23, 8.68, 40.56], [-0.3, 12.14, 40.41], [2.6, 5.08, 40.15], [-1.42, 4.95, 39.87], [0.46, 0.91, 39.57], [-0.87, 2.01, 39.32], [-0.13, 14.01, 39.25], [-1.25, 7.37, 39.27], [0.86, 6.97, 39.1], [1.76, 10.12, 38.88], [1.75, 5.54, 38.66], [-3.42, 8.46, 38.4], [0.88, 4.08, 38.26], [-1.28, 3.71, 38.03], [-0.35, 11.67, 38.0], [-0.81, 8.94, 37.8], [0.45, 10.14, 37.71], [-1.39, 6.19, 37.43], [2.63, 5.99, 37.21], [-0.4, 13.52, 36.8], [-2.98, 9.84, 36.77], [0.05, 2.31, 36.37], [1.2, 9.87, 36.15], [-2.13, 6.46, 35.86], [-3.4, 5.26, 35.78], [-2.94, 7.99, 35.58], [1.31, 7.39, 35.54], [3.47, 7.76, 35.32], [-0.83, 12.14, 35.17], [-0.83, 1.86, 34.92], [-0.84, 6.38, 34.67], [-1.75, 3.3, 34.5], [1.3, 11.07, 34.31], [-2.78, 10.4, 34.28], [1.72, 5.75, 34.13], [3.06, 4.63, 33.99], [1.19, 8.6, 33.7], [0.05, 1.51, 33.44], [-2.99, 8.6, 33.06], [-0.4, 4.92, 33.07], [-2.53, 5.19, 32.68], [-1.39, 12.28, 32.42], [0.47, 8.31, 32.13], [-0.87, 9.43, 31.99], [-0.21, 6.72, 31.84], [3.88, 7.39, 31.81], [-4.33, 6.98, 31.62], [1.74, 2.7, 31.45], [-3.34, 5.62, 31.15], [1.66, 8.35, 30.88], [0.92, 11.62, 30.55], [-1.26, 11.1, 30.63], [-0.06, 4.31, 30.32], [4.27, 8.95, 30.37], [0.49, 2.64, 30.19], [3.53, 6.04, 30.13], [-2.28, 6.36, 29.86], [0.11, 6.31, 29.44], [2.05, 9.58, 28.81], [1.19, 9.58, 26.61], [-3.59, 9.51, 28.89], [3.6, 6.53, 28.45], [3.27, 5.02, 27.6], [2.24, 7.57, 28.18], [-3.0, 7.52, 28.11], [-0.75, 8.24, 28.19], [0.01, 5.29, 27.42], [-0.36, 8.78, 26.53], [0.02, 14.32, 27.91], [-1.59, 10.01, 26.07], [1.78, 3.72, 26.9], [-1.29, 2.85, 27.95], [-2.77, 5.21, 27.15], [-1.33, 4.25, 26.9], [-0.96, 7.67, 25.3], [0.47, 12.58, 26.08], [-1.12, 3.54, 25.31]], "largest_force_eV_per_A": 0.075}, "notes_on_the_results": {"warnings": ["Bi₄Ge₃O₁₂'s bare levels, and so the dipole, are those of its partly filled plane, and may be far from a real surface's. So may the line-up, where the crystals hardly bond.", "The joined cell has rearranged, moving an atom of O in Bi₄Ge₃O₁₂ by 2.6 Å, and another search could end elsewhere.", "The comparison with measurements had no search of the whole zone, and took every spin–orbit shift from r²SCAN, so it doesn't test how the edges of Bi₄Ge₃O₁₂ are found here."], "why_null": "Values of other_endings that aren't known to be sound are left out."}, "run_times": ["structure search with the learned potential PET-MAD and D3 (235 atoms): 1,557 s on 16 vCPUs (AMD EPYC).", "r²SCAN+rVV10 potentials and edges of a bulk crystal in our DFT code, 2 runs (20 to 38 atoms): 11 to 28 s each on 16 vCPUs (AMD EPYC).", "HSE06 band edges of a bulk crystal in our DFT code (20 atoms): 8 s on 16 vCPUs (AMD EPYC).", "HSE06 band edges of a bulk crystal in our DFT code (38 atoms): 45 s on 60 vCPUs (AMD EPYC).", "r²SCAN+rVV10 relaxation of a slab in our DFT code, 5 runs (95 to 235 atoms): 60 to 1,537 s each on 16 vCPUs (Intel Xeon).", "r²SCAN+rVV10 single point of a slab in our DFT code, 2 runs (235 atoms): 305 to 354 s each on 60 vCPUs (Intel Xeon).", "r²SCAN+rVV10 single point of a slab in our DFT code, 3 runs (95 to 140 atoms): 103 to 126 s each on 16 vCPUs (Intel Xeon).", "HSE06 band edges of YAlO₃, at listed points and over the zone, in our DFT code (20 atoms): 14 s on 16 vCPUs (AMD EPYC).", "HSE06 band edges of Bi₄Ge₃O₁₂, at listed points and over the zone, in our DFT code (38 atoms): 43 s on 16 vCPUs (AMD EPYC).", "HSE06 band edges of Bi₄Ge₃O₁₂ over the zone, without and with spin–orbit coupling, each started from r²SCAN, in our DFT code (38 atoms): 4,048 s on 16 vCPUs (Intel Xeon)."]}